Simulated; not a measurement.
{"material": "Fm-3m NiO(100) on C2/m Al₂O₃(100)", "family": "junctions of semiconductors and insulators", "design": {"substrate": "Al2O3 C2/m", "film": "NiO", "fit": 1}, "method": "One abrupt interface between two stoichiometric slabs in vacuum, at 0 K, with the film strained to the substrate. Indices are on the axes of each space group's standard setting. Each crystal was relaxed beforehand in r²SCAN+rVV10 in VASP. The learned potential PET-MAD ranked its faces and endings, and with D3 chose the arrangement, and but for magnetic metals and some other magnets set the film's thinning and inner displacements and each slab's far face, which DFT holds as they are. r²SCAN+rVV10 in our DFT code (PAW, 480 eV, dipole correction) relaxed up to 6 Å on each side of the interface, and the same atoms of each slab alone, for up to three pairs of endings. The values are those of the pair with the highest work of separation less the cost of its two cuts, which is the potential's less what the bare slabs gain in DFT. Band edges are those of the unstrained bulk crystals in HSE06, plus any spin–orbit shift from r²SCAN in VASP, lined up by the atoms' potentials in each slab's middle, and followed to the interface along any field there.", "check_against_measurements": {"summary": "The valence offsets were compared with published measurements on 103 pairs, whatever face was measured, and the conduction offsets on 40, many of them derived from measured gaps. They were 0.91 and 0.93 eV off (root mean square). Half of the valence offsets were within 0.38 eV, but 19 missed by over 1 eV, and the worst by 3.9 eV. Sorted afterwards, those with a face that is said to be made neutral by a partly filled plane, or with a warning of a field, did no better than predicting no change, and those with a gap of over 6 eV were about 1.2 eV off. The work and the dipole are unchecked. About a fifth of the library was added after this comparison: most of its magnets, ordered alloys and semimetals, every crystal of over 24 atoms, and those with Pr, Nd or a noble gas.", "properties": {"valence offset": {"bar": "missed, with a mean error in a change of 0.92 eV, against a bar of 0.35 and 1.76 for predicting no change", "least_change_taken_as_resolved": "0.95 eV"}, "conduction offset": {"bar": "missed, with a mean error in a change of 0.70 eV, against a bar of 0.35 and 1.42 for predicting no change", "least_change_taken_as_resolved": "0.95 eV"}}}, "known_limit": "Our DFT code often warns that a k-mesh, which is shifted off Γ, lacks the crystal's symmetry. For 107 bulk crystals with that warning, the HSE06 gaps were within 0.1 eV of VASP's. Its effect on the slabs is untested.", "warnings": ["HSE06 can miss a magnet's gap by over 1 eV. It makes those of iron(III)'s and chromium(III)'s oxides too wide, and those of manganese(II)'s compounds too narrow.", "Nothing tests how far the two crystals would react in time, or whether this interface could be grown. Other faces, endings or oxygen contents can give very different values."], "substrate": {"formula": "Al2O3", "space_group": "C2/m", "lattice_lengths_A": [11.754, 2.903, 5.61], "face": "(100)", "cells_in_the_ending": 1, "outer_planes_before_relaxing": "AlO₂, Al at 0.9 Å, O₂ at 2.0 Å", "on_the_relaxed_bare_face": "each element's outermost atom lies at a depth of 0.0 Å for O and 0.3 Å for Al", "hse06_gap_eV": 6.64, "r2scan_rvv10_gap_without_spin_orbit_coupling_eV": 5.57, "spin_orbit_coupling_included": false, "bare_ionisation_energy_eV": 7.94, "bare_electron_affinity_eV": 1.3}, "film": {"formula": "NiO", "space_group": "Fm-3m", "lattice_lengths_A": [4.149, 4.149, 4.149], "face": "(100)", "cells_in_the_ending": 1, "outer_planes_before_relaxing": "Ni₂O₂, Ni₂O₂ at 2.1 Å", "on_the_relaxed_bare_face": "each element's outermost atom lies at a depth of 0.0 Å for O and 0.0 Å for Ni", "space_group_note": "The group is that without the spins. The cell was relaxed in a magnetic order of lower symmetry.", "note": "The lattice lengths are the unstrained crystal's, and the bare levels the strained film's.", "hse06_gap_eV": 4.63, "r2scan_rvv10_gap_without_spin_orbit_coupling_eV": 2.4, "spin_orbit_coupling_included": false, "bare_ionisation_energy_eV": 6.01, "bare_electron_affinity_eV": 1.38}, "fit": "1 cell of NiO(100) on 1 of Al₂O₃(100), with [011] along [010], in 16.3 Å² and 76 atoms; the film is strained by −1.1% and −4.3% in the plane and +1.6% along its normal", "values": {"valence_offset_eV": 1.45, "conduction_offset_eV": -0.56, "work_of_separation_J_per_m2": 2.19, "shortest_distance_across_A": 1.93, "interface_dipole_eV": -0.48, "alignment": "straddling (type I), with the lower conduction edge in NiO and the higher valence edge in NiO"}, "standard_errors": {}, "definitions": {"valence_offset_eV": "The film's valence edge less the substrate's.", "conduction_offset_eV": "The film's conduction edge less the substrate's.", "work_of_separation_J_per_m2": "The energy to part the interface into two relaxed slabs, with the film still strained.", "shortest_distance_across_A": "The shortest distance between an atom of the substrate and one of the film.", "interface_dipole_eV": "How far joining raises the film's levels against the substrate's, from where a common vacuum level puts them."}, "search": ["the learned potential PET-MAD, with D3's dispersion, relaxed 32 placings, and has a work of separation of 2.26 J/m² for this one", "Al₂O₃ ends, before relaxing and in one cell of its face, in AlO₂, Al at 0.9 Å, O₂ at 2.0 Å", "NiO ends, before relaxing and in one cell of its face, in Ni₂O₂, Ni₂O₂ at 2.1 Å", "the potential has no spin, and was given Mg in place of Ni"], "other_endings": [], "bonding": "shortest distance across 1.93 Å (O–Al, the film's atom first); contacts within 1.17 times their covalent radii and 0.7 Å of both atoms' shortest: O–Al 6.1 per nm² at 1.93 Å, Ni–O 12.3 per nm² at 2.08–2.09 Å", "magnetism": ["bulk NiO is antiferromagnetic, with 1.6 µB on Ni, which came lowest from 3 collinear starts in VASP's r²SCAN before it was relaxed, by 170 meV for each magnetic atom; longer and non-collinear orders weren't tried, and the real crystal's may differ", "in our DFT code's spheres, which differ from VASP's, its magnetic atoms nearest the interface have 1.6 µB on Ni, against 1.5 µB on Ni at the bare face; inside the slab they have 1.5 to 1.6 µB on Ni", "NiO's cells are counted as magnetic ones, and its slab's moments needn't cancel", "with spins started as in the bulk, the joined cell has 0.0 µB, and its parts 0.0"], "moments_of_the_structures_atoms_bohr_magnetons": [-0.0, 0.0, 0.0, -0.0, 0.0, 0.0, -0.0, -0.0, 0.0, 0.0, 0.0, -0.0, 0.0, -0.0, 0.0, 0.0, -0.0, -0.0, 0.0, 0.0, 0.0, 0.0, -0.0, -0.0, 0.0, 0.0, -0.0, 0.0, 0.0, 0.0, 0.0, -0.0, 0.0, -0.0, 0.0, -0.0, -0.0, -0.0, 0.04, -0.04, 1.54, 0.06, -1.54, -0.06, 1.55, -0.03, -1.55, 0.03, 1.54, -0.0, -1.54, 0.0, 1.55, -0.0, -1.55, 0.0, 1.55, 0.0, -1.55, 0.0, 1.54, -0.0, -1.55, -0.0, 1.54, -0.01, -1.55, -0.01, 1.55, -0.0, -1.55, 0.0, 1.56, -0.03, -1.56, 0.07], "structure": {"cell_A": [[2.903, 0.0, 0.0], [0.0, 5.61, 0.0], [0.0, 0.0, 53.76]], "symbols": "O O Al Al O O Al Al O O O O Al Al O O Al Al O O O O Al Al O O Al Al O O O O Al Al O O Al Al O O Ni O Ni O Ni O Ni O Ni O Ni O Ni O Ni O Ni O Ni O Ni O Ni O Ni O Ni O Ni O Ni O Ni O Ni O", "substrate_atoms": 40, "positions_from_the_learned_potential_A": [[1.45, 1.14, 6.84], [1.45, 4.31, 6.86], [0.0, 5.53, 7.09], [1.45, 2.72, 7.67], [0.0, 2.7, 8.69], [0.0, 5.56, 8.91], [1.45, 5.52, 9.88], [0.0, 2.8, 10.57], [1.45, 3.97, 10.66], [1.45, 1.45, 10.77], [0.0, 2.64, 12.52], [2.9, 0.11, 12.64], [1.45, 1.28, 12.69], [0.0, 4.16, 13.45], [1.45, 4.11, 14.44], [1.45, 1.41, 14.55], [0.0, 1.36, 15.53], [1.45, 4.23, 16.3], [0.0, 5.41, 16.34], [2.9, 2.88, 16.47], [1.45, 4.06, 18.22], [1.45, 1.53, 18.35], [0.0, 2.71, 18.39], [1.45, 5.59, 19.16], [0.0, 5.54, 20.14], [0.0, 2.83, 20.25], [1.45, 2.78, 21.23], [0.0, 0.05, 22.0], [1.45, 1.23, 22.04], [1.45, 4.31, 22.17], [0.0, 5.48, 23.94], [0.0, 2.95, 24.06], [1.45, 4.13, 24.07], [0.0, 1.4, 24.86], [1.45, 1.37, 25.86], [1.45, 4.23, 25.95], [0.0, 4.21, 26.91], [1.45, 1.39, 27.73], [0.0, 2.67, 27.81], [0.0, 0.12, 27.82], [0.0, 2.81, 46.92], [1.46, 1.41, 46.92], [0.0, 0.01, 46.92], [1.46, 4.21, 46.92], [1.46, 1.41, 44.78], [0.0, 0.01, 44.76], [1.46, 4.21, 44.78], [0.0, 2.81, 44.76], [0.01, 0.01, 42.65], [1.46, 4.21, 42.63], [0.0, 2.81, 42.65], [1.46, 1.41, 42.63], [1.46, 4.21, 40.51], [0.01, 2.81, 40.51], [1.46, 1.41, 40.51], [0.01, 0.01, 40.51], [0.01, 2.81, 38.4], [1.46, 1.4, 38.4], [0.01, 0.0, 38.4], [1.46, 4.21, 38.4], [1.46, 1.4, 36.29], [0.01, 5.61, 36.29], [1.46, 4.2, 36.29], [0.01, 2.8, 36.29], [0.01, 5.61, 34.15], [1.46, 4.2, 34.17], [0.01, 2.8, 34.15], [1.46, 1.4, 34.18], [1.46, 4.2, 32.02], [0.0, 2.78, 32.04], [1.46, 1.4, 32.02], [0.0, 0.02, 32.04], [0.0, 2.85, 29.86], [1.45, 1.4, 29.74], [0.0, 5.56, 29.87], [1.46, 4.2, 30.0]], "relaxed_positions_A": [[1.45, 1.14, 6.84], [1.45, 4.31, 6.86], [0.0, 5.53, 7.09], [1.45, 2.72, 7.67], [0.0, 2.7, 8.69], [0.0, 5.56, 8.91], [1.45, 5.52, 9.88], [0.0, 2.8, 10.57], [1.45, 3.97, 10.66], [1.45, 1.45, 10.77], [0.0, 2.64, 12.52], [2.9, 0.11, 12.64], [1.45, 1.28, 12.69], [0.0, 4.16, 13.45], [1.45, 4.11, 14.44], [1.45, 1.41, 14.55], [0.0, 1.36, 15.53], [1.45, 4.23, 16.3], [0.0, 5.41, 16.34], [2.9, 2.88, 16.47], [1.45, 4.06, 18.22], [1.45, 1.53, 18.35], [0.0, 2.71, 18.39], [1.45, 5.59, 19.16], [0.0, 5.54, 20.14], [0.0, 2.83, 20.25], [1.45, 2.78, 21.23], [0.0, 0.05, 22.0], [1.45, 1.23, 22.04], [1.45, 4.31, 22.17], [0.0, 5.48, 23.93], [0.0, 2.95, 24.05], [1.45, 4.12, 24.09], [0.0, 1.4, 24.88], [1.45, 1.37, 25.87], [1.45, 4.23, 25.95], [0.0, 4.21, 26.93], [1.45, 1.39, 27.76], [0.0, 2.67, 27.81], [0.0, 0.12, 27.83], [0.0, 2.83, 46.87], [1.45, 1.42, 46.87], [0.0, 0.02, 46.87], [1.45, 4.23, 46.87], [1.45, 1.42, 44.73], [0.0, 0.02, 44.71], [1.45, 4.23, 44.73], [0.0, 2.83, 44.71], [0.0, 0.02, 42.6], [1.46, 4.23, 42.58], [0.0, 2.83, 42.6], [1.46, 1.42, 42.58], [1.46, 4.23, 40.46], [0.0, 2.83, 40.46], [1.46, 1.42, 40.46], [0.0, 0.02, 40.46], [0.0, 2.82, 38.35], [1.46, 1.42, 38.35], [0.0, 0.02, 38.35], [1.46, 4.22, 38.35], [1.46, 1.41, 36.24], [0.0, 5.62, 36.24], [1.46, 4.22, 36.24], [0.0, 2.82, 36.24], [0.0, 5.61, 34.13], [1.46, 4.21, 34.14], [0.0, 2.81, 34.13], [1.46, 1.41, 34.13], [1.46, 4.2, 32.03], [0.0, 2.78, 32.02], [1.46, 1.4, 32.02], [0.0, 0.02, 32.01], [0.0, 2.84, 29.89], [1.45, 1.4, 29.69], [0.0, 5.57, 29.9], [1.45, 4.2, 30.02]], "largest_force_eV_per_A": 0.035}, "run_times": ["structure search with the learned potential PET-MAD and D3 (76 atoms): 195 s on 16 vCPUs (AMD EPYC).", "r²SCAN+rVV10 potentials and edges of a bulk crystal in our DFT code, 2 runs (4 to 10 atoms): 5 to 7 s each on 16 vCPUs (AMD EPYC, Intel Xeon).", "HSE06 band edges of a bulk crystal in our DFT code, 2 runs (4 to 10 atoms): 9 to 27 s each on 16 vCPUs (AMD EPYC, Intel Xeon).", "r²SCAN+rVV10 relaxation of a slab in our DFT code, 3 runs (36 to 76 atoms): 37 to 481 s each on 16 vCPUs (AMD EPYC, Intel Xeon).", "r²SCAN+rVV10 single point of a slab in our DFT code, 3 runs (36 to 76 atoms): 19 to 92 s each on 16 vCPUs (AMD EPYC)."]}